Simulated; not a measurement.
{"series": "Adsorption of the compounds SiX4 on Si(100)-(2×1), with one OH and one H on each dimer, and every OH on the same side of the row, beyond DFT", "what_changes": "the ligands", "about": "These values are gathered from the members' own records, and the series may have further members that aren't given here. A pair of members is compared in the methods that have both. The methods disagree on it if two put it in opposite orders, each by more than any stated margin, and it's otherwise too close to tell if one is within that margin. Signs are counted likewise. A percentage is null where the mean size is within the margin. Agreement between methods doesn't show that they're right.", "quantities": [{"quantity": "adsorption energy, in eV", "methods_and_checks": ["Plane-wave PAW DFT, with one adsorbate in a periodic slab's cell. A learned potential proposed the poses, r²SCAN+rVV10 relaxed the best, and the other functionals took its lowest structure, which they relaxed again on metals and left as it was elsewhere, so another form may be lower in them. Each value is for the lowest structure found in which the adsorbate stays whole, counted from the clean slab and the free adsorbate, and is negative for binding. A member that reacted in every start, or in effect in its lowest structure, is missing. Reactions weren't searched for and no barrier was calculated, so a member with no remark on a lower product may be only metastable too. Members can also differ in their cell, as each one's coverage shows, and unlike surfaces in their slab's thickness and in how fully they're ended. The methods beyond DFT are single points on r²SCAN+rVV10's structures. The RPA takes the whole slab and PBEsol's orbitals, and rSE adds renormalised single excitations. A CCSD(T)-corrected value is RPA+rSE's on the slab, or failing that r²SCAN+rVV10's, plus CCSD(T)'s difference from it on a capped cluster."], "members": [{"member": "SiH4", "note": "0.8 per nm²; no bond to the surface; counted from a metastable form of the clean slab; in r²SCAN+rVV10 its class is unchecked against measurements; in CCSD(T) its class is unchecked against measurements", "CCSD(T)-corrected": -0.25, "RPA+rSE": -0.28, "RPA": -0.18, "r²SCAN+rVV10": -0.26, "rev-vdW-DF2": -0.25, "RPBE-D3": -0.22, "HSE06-D3": -0.33, "ωB97M-V": -0.32}, {"member": "SiCl4", "note": "0.8 per nm²; no bond to the surface; counted from a metastable form of the clean slab; in r²SCAN+rVV10 its class is unchecked against measurements; in CCSD(T) its class is unchecked against measurements", "CCSD(T)-corrected": -0.35, "RPA+rSE": -0.37, "RPA": -0.28, "r²SCAN+rVV10": -0.36, "rev-vdW-DF2": -0.34, "RPBE-D3": -0.35, "HSE06-D3": -0.46, "ωB97M-V": -0.42}], "agreement": {"margin": 0.05, "all methods": {"on_each_member's_sign": {"agree": 2, "disagree": 0}, "on_each_pair's_order": {"agree": 1, "disagree": 0}}, "RPA+rSE against CCSD(T)-corrected": {"on_each_member's_sign": {"agree": 2, "disagree": 0}, "on_each_pair's_order": {"agree": 1, "disagree": 0}, "mean_difference": -0.025, "mean_absolute_difference_as_percent_of_the_mean_size": 8.3, "mean_absolute_difference_in_changes_between_members_as_percent_of_their_mean_size": 10.0}, "RPA against CCSD(T)-corrected": {"on_each_member's_sign": {"agree": 2, "disagree": 0}, "on_each_pair's_order": {"agree": 1, "disagree": 0}, "mean_difference": 0.07, "mean_absolute_difference_as_percent_of_the_mean_size": 23.3, "mean_absolute_difference_in_changes_between_members_as_percent_of_their_mean_size": 0.0}, "r²SCAN+rVV10 against CCSD(T)-corrected": {"on_each_member's_sign": {"agree": 2, "disagree": 0}, "on_each_pair's_order": {"agree": 1, "disagree": 0}, "mean_difference": -0.01, "mean_absolute_difference_as_percent_of_the_mean_size": 3.3, "mean_absolute_difference_in_changes_between_members_as_percent_of_their_mean_size": 0.0}, "rev-vdW-DF2 against CCSD(T)-corrected": {"on_each_member's_sign": {"agree": 2, "disagree": 0}, "on_each_pair's_order": {"agree": 1, "disagree": 0}, "mean_difference": 0.005, "mean_absolute_difference_as_percent_of_the_mean_size": 1.7, "mean_absolute_difference_in_changes_between_members_as_percent_of_their_mean_size": 10.0}, "RPBE-D3 against CCSD(T)-corrected": {"on_each_member's_sign": {"agree": 2, "disagree": 0}, "on_each_pair's_order": {"agree": 1, "disagree": 0}, "mean_difference": 0.015, "mean_absolute_difference_as_percent_of_the_mean_size": 5.0, "mean_absolute_difference_in_changes_between_members_as_percent_of_their_mean_size": 30.0}, "HSE06-D3 against CCSD(T)-corrected": {"on_each_member's_sign": {"agree": 2, "disagree": 0}, "on_each_pair's_order": {"agree": 1, "disagree": 0}, "mean_difference": -0.095, "mean_absolute_difference_as_percent_of_the_mean_size": 31.7, "mean_absolute_difference_in_changes_between_members_as_percent_of_their_mean_size": 30.0}, "ωB97M-V against CCSD(T)-corrected": {"on_each_member's_sign": {"agree": 2, "disagree": 0}, "on_each_pair's_order": {"agree": 1, "disagree": 0}, "mean_difference": -0.07, "mean_absolute_difference_as_percent_of_the_mean_size": 23.3, "mean_absolute_difference_in_changes_between_members_as_percent_of_their_mean_size": 0.0}}}]}